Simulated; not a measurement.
{"material": "amorphous Ge₂₈Se₅₅.₄Te₁₆.₆", "family": "chalcogenide glasses", "design": {"Ge": 28, "As": 0, "Sb": 0, "Si": 0, "Ga": 0, "chalcogens": {"Se": 77, "Te": 23}}, "nominal_atomic_percent": {"Ge": 28, "Se": 55.44, "Te": 16.56}, "method": "One small cell of this glass, which a learned potential quenched from the melt. r²SCAN-D3 in the DFT code relaxed the atoms without spin, in a cell whose volume the potential had set, and HSE06 was run on the result. A gap lies between a cell's highest filled and lowest empty levels at Γ. The gap without tail states leaves about four orbitals per hundred atoms out of each band. The formation energy is from the elements' crystals, with no correction. The quench is many orders of magnitude faster than any real melt's, and the glass has no hydrogen or pores, so a deposited film may be denser or lighter. This composition may crystallise or unmix when it is really melted. In tests r²SCAN-D3 lowered the potential's resting cells by 20 to 75 meV/atom, so the potential's structures are approximate.", "check_against_measurements": "None of these values has been checked against measurements.", "atoms_in_the_cell": {"Ge": 22, "Se": 44, "Te": 13}, "shows_crystalline_order": false, "formation_energy_ev_per_atom": -0.122, "r2scan_gap_ev": 1.002, "r2scan_gap_without_tail_states_ev": 1.453, "hse06_gap_ev": 1.392, "hse06_gap_without_tail_states_ev": 1.966, "relaxation": {"converged": true, "steps": 34, "energy_change_ev": -2.129, "largest_force_left_ev_per_angstrom": 0.035}, "structure_from_the_learned_potential": {"cubic_cell_side_angstrom": 13.795, "positions_angstrom": {"Ge": [[1.978, 8.78, 5.969], [12.818, 3.352, 12.606], [7.408, 9.435, 7.039], [3.041, 10.589, 8.798], [2.422, 4.467, 10.42], [12.312, 8.974, 4.456], [5.829, 3.951, 12.578], [11.445, 1.031, 0.471], [4.34, 6.646, 0.709], [9.343, 12.004, 13.346], [8.255, 1.938, 5.536], [13.109, 4.32, 9.188], [11.24, 7.347, 2.814], [10.656, 11.298, 10.588], [7.96, 6.144, 1.407], [1.327, 7.824, 2.539], [10.418, 9.99, 7.259], [5.183, 1.888, 6.307], [2.298, 2.682, 7.088], [12.759, 2.938, 5.884], [2.629, 3.469, 0.305], [11.304, 0.75, 4.103]], "Se": [[1.076, 3.933, 5.478], [0.092, 9.836, 2.826], [8.475, 10.79, 1.414], [9.159, 0.538, 13.786], [3.134, 0.683, 6.109], [4.976, 11.937, 8.394], [11.515, 3.393, 0.779], [3.289, 8.405, 7.923], [6.171, 2.396, 4.236], [4.055, 2.332, 12.564], [11.579, 11.406, 12.778], [11.342, 9.363, 9.38], [12.997, 1.001, 12.416], [2.484, 8.135, 0.46], [8.562, 11.46, 7.514], [5.93, 9.6, 5.161], [11.522, 4.409, 10.943], [11.73, 11.021, 5.583], [11.486, 13.064, 9.233], [1.472, 1.921, 1.677], [3.693, 4.763, 1.996], [4.362, 3.782, 7.535], [4.587, 10.59, 1.339], [2.844, 10.328, 11.16], [4.283, 0.001, 9.686], [4.982, 6.159, 12.252], [6.187, 7.685, 1.833], [3.01, 7.539, 4.203], [8.366, 11.442, 11.236], [6.987, 0.845, 7.388], [1.037, 4.75, 12.76], [10.811, 8.51, 0.764], [9.316, 6.034, 3.376], [12.753, 0.57, 6.035], [9.111, 13.734, 4.312], [9.273, 8.054, 6.461], [11.554, 4.271, 7.42], [2.045, 11.092, 5.494], [6.211, 6.29, 8.72], [0.906, 6.036, 9.194], [12.252, 13.416, 2.218], [7.097, 3.154, 10.722], [11.373, 3.122, 3.965], [1.142, 11.653, 7.791]], "Te": [[0.949, 2.218, 9.36], [6.432, 12.306, 2.002], [7.236, 3.688, 0.942], [0.049, 12.635, 10.107], [13.451, 7.708, 6.424], [3.589, 0.563, 2.235], [13.4, 5.869, 2.448], [2.47, 11.975, 1.424], [3.246, 12.773, 11.82], [5.854, 12.107, 4.825], [8.208, 5.29, 9.957], [9.434, 6.891, 13.182], [6.462, 8.735, 9.376]]}}, "structure_relaxed_by_dft": {"cubic_cell_side_angstrom": 13.795, "positions_angstrom": {"Ge": [[1.821, 8.836, 5.685], [12.686, 3.425, 12.549], [7.468, 9.42, 7.267], [2.819, 10.478, 8.531], [2.489, 4.262, 10.335], [12.249, 8.899, 4.248], [5.766, 3.874, 12.645], [11.24, 1.171, 0.364], [4.155, 6.602, 0.633], [9.485, 11.925, 13.413], [8.374, 2.147, 5.802], [13.225, 4.335, 9.075], [11.174, 7.353, 2.603], [10.708, 11.291, 10.562], [7.833, 6.275, 1.22], [1.174, 7.803, 2.326], [10.453, 9.808, 7.344], [5.298, 1.811, 6.621], [2.306, 2.648, 7.044], [12.885, 3.008, 5.699], [2.476, 3.313, 0.314], [11.394, 0.855, 4.131]], "Se": [[1.243, 3.918, 5.36], [13.72, 9.81, 2.557], [8.788, 10.913, 1.711], [9.054, 0.494, 13.571], [3.26, 0.507, 6.65], [4.87, 11.75, 8.292], [11.071, 3.552, 0.474], [3.175, 8.341, 7.576], [6.165, 1.985, 4.451], [4.083, 2.177, 12.791], [11.755, 11.502, 12.739], [11.511, 9.317, 9.421], [12.79, 1.081, 12.329], [2.377, 8.137, 0.27], [8.711, 11.391, 7.739], [6.012, 9.728, 5.336], [11.689, 4.708, 10.852], [11.305, 10.787, 5.306], [11.601, 13.067, 9.28], [1.033, 1.81, 1.371], [3.383, 4.763, 1.945], [4.273, 3.862, 7.446], [5.416, 12.94, 0.932], [2.387, 10.187, 10.895], [4.419, 13.201, 10.097], [4.792, 6.014, 12.204], [5.95, 7.669, 1.763], [2.889, 7.588, 3.961], [8.424, 11.279, 11.384], [7.167, 1.103, 7.797], [1.045, 4.61, 12.617], [10.767, 8.626, 0.611], [9.145, 6.264, 3.217], [13.015, 0.654, 5.899], [9.415, 13.758, 4.969], [9.214, 7.847, 6.796], [11.645, 4.182, 7.338], [1.905, 11.102, 5.312], [6.205, 6.256, 8.685], [1.132, 5.929, 9.046], [12.152, 13.596, 2.11], [6.804, 3.078, 10.658], [11.431, 3.217, 3.879], [0.864, 11.539, 7.746]], "Te": [[0.874, 2.121, 9.24], [7.461, 12.985, 2.623], [7.184, 3.78, 1.01], [0.063, 12.207, 10.281], [13.372, 7.552, 6.127], [2.495, 0.922, 3.268], [13.294, 5.806, 2.227], [3.316, 12.35, 2.203], [4.394, 11.431, 11.89], [6.078, 12.21, 5.005], [8.154, 5.028, 9.835], [9.366, 6.997, 13.044], [6.301, 8.639, 9.479]]}}, "run_times": ["a learned potential's quench at 0.5 K/ps in LAMMPS, 4 melts to a run, 4 runs (399 to 401 atoms): 6,117 to 7,399 s each on 4 vCPUs (AMD EPYC).", "a learned potential's quench of 6 small cells in LAMMPS (79 atoms): 353 s on 4 vCPUs (AMD EPYC).", "r²SCAN-D3 relaxation, 6 runs (78 to 79 atoms): 143 to 469 s each on 16 vCPUs (Intel Xeon).", "r²SCAN-D3 single point, 6 runs (78 to 79 atoms): 12 to 25 s each on 16 vCPUs (Intel Xeon).", "HSE06 single point, 6 runs (78 to 79 atoms): 40 to 121 s each on 16 vCPUs (Intel Xeon)."]}